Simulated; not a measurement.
{"formula": "Cs5Au4At", "space_group": "I4/m", "property": "Bader charges", "method": {"name": "r²SCAN, with Bader's analysis of the density", "program": "our DFT code", "known_error": "In our tests on over 100 crystals, our DFT code's and VASP's mean charges of an element differed by 0.01 e in the median, and by about 0.3 e at most, in perchlorates, where our DFT code's match a calculation with all the electrons."}, "notes": ["A Bader charge is not an oxidation state: in a salt it's usually smaller, and in an alloy it also counts how the atoms share the space.", "Our own script averages the atoms' charges, and gives any maximum of the density on a bond between two like atoms of a non-metal or metalloid to those atoms.", "The values leave out spin–orbit coupling.", "The remaining notes are on the crystal's structure and ground state.", "Nearly all the compounds of At from which the hull is built are copies of like elements' compounds, so a missing competing phase is likelier than usual.", "Spin–orbit coupling, left out unless a result names it, is strong in At. In our r²SCAN tests it raised four astatides' formation energies by 0.2 eV per At atom, lowered KAtF₄'s by as much, and narrowed the astatides' gaps by up to 0.9 eV.", "In an intermetallic compound, boride, carbide or silicide of a transition metal, the gap in r²SCAN can be too wide as well as too narrow.", "With spin–orbit coupling a gap in r²SCAN is usually too narrow, so it needn't be nearer the real one than the gap without."], "structure": {"cell": {"a": 11.723, "c": 7.478}, "sites": [["Cs", "2a", 0, 0, 0], ["Cs", "8h", 0.1858, 0.3938, 0], ["Au", "8h", 0.1064, 0.6993, 0], ["At", "2b", 0, 0, 0.5]], "relaxed_in": "r²SCAN", "starting_structure": "a guess, made by putting other elements into another crystal's structure, with its cell estimated from like compounds, by learned potentials and a fit to DFT's volumes"}, "values": {"mean_charges_e": {"Cs": 0.79, "Au": -0.8, "At": -0.78}, "mean_basin_volumes_Å3": {"Cs": 42.1, "Au": 54.7, "At": 67.3}}, "ground_state": {"method": "r²SCAN", "program": "our DFT code", "energy_above_hull_meV_per_atom": 63, "magnetic_order": "none"}, "notes_on_the_results": {"notes": ["The basins leave out 3% of the cell, where the density is under 0.001 electrons per bohr³."]}, "run_times": {"this_property": ["Our DFT code, r²SCAN single point with Bader charges (10 atoms, 96 k-points): 40 s on 4 vCPUs (Intel Xeon)."]}}